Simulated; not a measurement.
{"subject": "Segregation of Sn to the (21-31) twin boundary of Ru (hcp)", "series": ["Guests at the (21-31) twin boundary of Ru (hcp), in which the guest changes", "Sn at the grain boundaries of Ru (hcp), in which the boundary changes", "Sn at the (21-31) twin boundary of hcp metals, in which the host changes"], "method": "Plane-wave PAW r²SCAN, at a cutoff of 450 eV, with no spin–orbit coupling, zero-point energy or entropy. The periodic cell has 168 sites and one guest for every 0.93 nm² of the boundary, 8.9 Å from its images. Its size is fixed, and its second boundary, whose atoms are held, is 12.4 Å away. The learned potential PET-MAD proposed forms at the boundary from 31 starts. r²SCAN relaxed 7 of those forms, mostly the likeliest to be lowest. The perfect crystal, in a cell of 96 sites, was searched likewise. The starts had the guest both on sites and in holes, and an atom that it replaces goes to the perfect crystal. A guest beside a vacancy wasn't tried, and a large one may lie lower there. Relaxations ran to 0.015 eV/Å, looser than the program's default, on 4 k-points with a Gaussian smearing of 0.25 eV. Each energy is a single point on 25 k-points, at a smearing of 0.15 eV, with a search for lower electronic states, extrapolated to no smearing. In those the program solves a few k-points and interpolates to the rest, which isn't its default, and the search's trials take a coarser mesh. The other cells' meshes are about as dense. The other methods are such single points on r²SCAN's lowest structures, scaled to their own volume of Ru: PBEsol (360 eV, lengths × 0.9954) and RPBE (360 eV, lengths × 1.0116). Neighbours are an element's atoms up to 1.25 times as far as its nearest. A segregation energy is a form's energy less that of the guest's lowest form in the perfect crystal, so a negative one means that the boundary binds it. Whether the guest would dissolve or precipitate isn't tested.", "known_errors": "In our tests on 14 cases in metals, twice the area moved the lowest segregation energy by 0.04 eV on average (6% of the mean size, and at most 0.20 eV), and the change in the work of separation by 0.05 eV on average (5% of the mean size, and at most 0.39 eV). Harder searches on other potentials found a form over 0.05 eV lower, in the bulk or at the boundary, in none of 40 random cases, and on the faces in 1 of 40.", "lab_check": "This sort missed its lab check, of segregation energies in metals. Differences between guests' enthalpies in one metal were off by 0.43 eV, or 139% of their measured size. The median of three of our higher-energy boundaries stood for a polycrystal. Ours is the lowest site's energy at 0 K, while a measurement is made hot, and averages over many sites.", "clean_boundary": {"method": "r²SCAN", "crystal": "hcp", "disorientation_deg": 31.92, "energy_J_m2": 1.965, "excess_volume_A": 0.3, "work_of_separation_J_m2": 5.08, "roomiest_hole_radius_A": 2.09, "roomiest_hole_radius_in_the_bulk_A": 1.89, "repeat_in_coincidence_cells": 1, "found_by": "A search of 1,665 trials on interatomic potentials, ranked by the learned PET-MAD, varied the grains' slide, the boundary's number of atoms and its repeat, at the crystal's composition. r²SCAN relaxed the lowest candidates, and this is the lowest of those that ended soundly, or the simplest that ties with it."}, "in_the_perfect_crystal": [{"form": "in place of Ru", "r²SCAN": {"site_without_the_guest": {"neighbours": "12 Ru at a mean 2.67 Å", "Voronoi_volume_A3": 13.5}, "guest_to_neighbours_A": {"Ru": [2.72, 2.72, 2.72, 2.72, 2.72, 2.72, 2.76, 2.76, 2.76, 2.76, 2.76, 2.77]}, "guest_Voronoi_volume_A3": 14.5, "largest_move_of_the_host_A": 0.08, "guest_Bader_charge_e": 0.64}}], "at_the_boundary": [{"form": "in place of Ru, 0.6 Å from the plane (the roomiest site)", "such_places_per_nm2": 3.21, "r²SCAN": {"site_without_the_guest": {"neighbours": "10 Ru at a mean 2.72 Å", "Voronoi_volume_A3": 15.6}, "guest_to_neighbours_A": {"Ru": [2.58, 2.63, 2.74, 2.74, 2.79, 2.8, 2.88, 2.88, 2.96, 3.03]}, "guest_Voronoi_volume_A3": 17.1, "largest_move_of_the_host_A": 0.16, "guest_Bader_charge_e": 0.59, "segregation_energy_eV": -1.15}}, {"form": "in place of Ru, 0.2 Å from the plane", "such_places_per_nm2": 3.21, "r²SCAN": {"site_without_the_guest": {"neighbours": "12 Ru at a mean 2.76 Å", "Voronoi_volume_A3": 14.9}, "guest_to_neighbours_A": {"Ru": [2.65, 2.67, 2.67, 2.78, 2.86, 2.87, 2.88, 2.89, 2.9, 2.91, 2.92, 2.93]}, "guest_Voronoi_volume_A3": 16.1, "largest_move_of_the_host_A": 0.14, "guest_Bader_charge_e": 0.55, "segregation_energy_eV": -0.93}}, {"form": "in place of Ru, 1.6 Å from the plane", "such_places_per_nm2": 3.21, "r²SCAN": {"site_without_the_guest": {"neighbours": "11 Ru at a mean 2.71 Å", "Voronoi_volume_A3": 15.1}, "guest_to_neighbours_A": {"Ru": [2.71, 2.73, 2.73, 2.77, 2.77, 2.77, 2.8, 2.82, 2.82, 3.01, 3.05]}, "guest_Voronoi_volume_A3": 16.7, "largest_move_of_the_host_A": 0.18, "guest_Bader_charge_e": 0.58, "segregation_energy_eV": -0.78}}, {"form": "in place of Ru, 0.6 Å from the plane", "such_places_per_nm2": 3.21, "r²SCAN": {"site_without_the_guest": {"neighbours": "10 Ru at a mean 2.65 Å", "Voronoi_volume_A3": 14.7}, "guest_to_neighbours_A": {"Ru": [2.53, 2.65, 2.69, 2.7, 2.73, 2.75, 2.75, 2.8, 2.81, 2.92]}, "guest_Voronoi_volume_A3": 16.0, "largest_move_of_the_host_A": 0.12, "guest_Bader_charge_e": 0.6, "segregation_energy_eV": -0.68}}, {"form": "in place of Ru, 2.2 Å from the plane", "such_places_per_nm2": 3.21, "r²SCAN": {"site_without_the_guest": {"neighbours": "12 Ru at a mean 2.71 Å", "Voronoi_volume_A3": 14.2}, "guest_to_neighbours_A": {"Ru": [2.66, 2.66, 2.7, 2.72, 2.75, 2.78, 2.79, 2.82, 2.84, 2.86, 2.88, 3.0]}, "guest_Voronoi_volume_A3": 15.3, "largest_move_of_the_host_A": 0.16, "guest_Bader_charge_e": 0.63, "segregation_energy_eV": -0.61}}, {"form": "in place of Ru, 2.4 Å from the plane", "such_places_per_nm2": 3.21, "r²SCAN": {"site_without_the_guest": {"neighbours": "11 Ru at a mean 2.67 Å", "Voronoi_volume_A3": 14.3}, "guest_to_neighbours_A": {"Ru": [2.68, 2.7, 2.71, 2.72, 2.72, 2.74, 2.76, 2.77, 2.83, 2.9, 2.9]}, "guest_Voronoi_volume_A3": 15.9, "largest_move_of_the_host_A": 0.2, "guest_Bader_charge_e": 0.61, "segregation_energy_eV": -0.6}}, {"form": "in place of Ru, 3.1 Å from the plane (the tightest site)", "such_places_per_nm2": 3.21, "r²SCAN": {"site_without_the_guest": {"neighbours": "12 Ru at a mean 2.65 Å", "Voronoi_volume_A3": 13.2}, "guest_to_neighbours_A": {"Ru": [2.65, 2.66, 2.68, 2.69, 2.69, 2.72, 2.72, 2.74, 2.76, 2.77, 2.78, 2.79]}, "guest_Voronoi_volume_A3": 14.2, "largest_move_of_the_host_A": 0.11, "guest_Bader_charge_e": 0.63, "segregation_energy_eV": 0.1}}], "lowest_form": {"segregation_energy_eV": {"r²SCAN": -1.15, "PBEsol": -1.24, "RPBE": -1.13}, "agreement": "The methods agree on the sign. In r²SCAN, PBEsol and RPBE the boundary binds the guest. They span 0.11 eV, or 9% of the largest."}, "cohesion": {"method": "The cell is parted at the weakest cut that was found for the clean boundary (others may be as weak) by 13 Å of vacuum, with a dipole correction, and relaxed. The change in the work of separation is the guest's energy on the faces less that in its lowest form at the boundary (Rice and Wang's measure), so a positive one strengthens it and a negative one embrittles it. This is ideal brittle parting, with no plasticity, and it matters only as far as the guest gathers there. r²SCAN relaxed 3 of the potential's forms on the faces.", "lab_check": "This sort passed its lab check, of the sign of a guest's effect on cohesion in metals. Most of those measurements are loose, and the size of the change is unchecked.", "doubts": ["Some of these results are doubtful; see the notes after them."], "with_the_guest_in_its_lowest_form_on_or_just_under_either_face": {"form": "in place of Ru, 0.3 Å beyond the outermost plane of a face", "r²SCAN": {"site_without_the_guest": {"neighbours": "6 Ru at a mean 2.60 Å"}, "guest_off_that_site_A": 0.32, "guest_to_neighbours_A": {"Ru": [2.74, 2.79, 2.8, 2.83, 2.83, 2.86]}, "largest_move_of_the_host_A": 0.1, "guest_Bader_charge_e": 0.3, "change_in_work_function_eV": 0.06, "segregation_energy_eV": -3.1}, "change_in_work_of_separation_eV_per_guest": {"r²SCAN": -1.95, "PBEsol": -2.01, "RPBE": -1.81}, "at_this_coverage": {"r²SCAN": {"J_m2": -0.33, "percent_of_the_clean_work": -6.6}}, "agreement": "The methods agree on the sign. In r²SCAN, PBEsol and RPBE it lowers the work of separation of the boundary. They span 0.20 eV, or 10% of the largest."}, "with_the_guest_left_where_that_cut_finds_it": "the same form", "notes_on_the_results": {"doubts": ["In r²SCAN, on the faces, the cell without the guest is magnetic, which may be an artefact."]}}, "structure": {"about": "The lowest form at the boundary, relaxed in r²SCAN, in Å, from the guest outwards. The boundary is normal to z.", "cell": [[8.669, 6.17, 0.0], [-6.474, 6.17, 0.0], [0.0, 0.0, 24.867]], "atoms": "Sn 0.00 0.00 0.00; Ru 1.11 1.05 -2.08; Ru -2.43 -0.62 -0.80; Ru 1.79 -0.52 2.01; Ru -1.89 1.66 1.09; Ru 1.07 -2.55 0.39; Ru 0.66 1.94 1.91; Ru -1.48 -2.19 1.13; Ru -0.80 -0.22 2.76; Ru 2.78 -0.56 -0.84; Ru -0.43 -1.11 -2.79; Ru -1.48 1.27 -2.67; Ru -1.16 -3.09 -1.14; Ru 1.41 -2.78 -1.92; Ru 3.21 1.59 1.04; Ru -0.44 3.76 0.36; Ru -3.29 -0.49 1.94; Ru -0.01 3.37 -1.90; Ru 0.30 -2.61 2.94; Ru 2.46 3.07 -1.14; Ru -2.61 3.06 -1.13; Ru 2.12 -0.85 -3.51; Ru 3.57 -2.13 1.13; Ru -4.00 1.05 -1.99; Ru 0.34 0.82 -4.54; Ru -2.95 -0.84 -3.48; Ru 3.60 1.26 -2.66; Ru 2.13 4.00 1.13; Ru 2.51 1.45 3.72; Ru -0.42 -4.59 1.04; Ru -1.13 3.57 2.93; Ru -2.57 1.45 3.73; Ru -4.07 -2.43 0.36; Ru 1.04 -0.67 4.60; Ru -0.02 1.73 4.45; Ru -2.22 -2.32 3.61; Ru -3.62 -2.80 -1.92; Ru -5.00 0.04 0.00; Ru 4.28 -0.21 2.72; Ru 1.82 2.96 -3.72; Ru 5.12 0.05 0.01; Ru -4.41 1.87 1.88; Ru 2.83 -2.32 3.62; Ru -1.82 -3.22 -3.73; Ru 0.68 -2.93 -4.41; Ru 1.40 3.83 3.61; Ru 4.61 -1.12 -2.74; Ru -0.75 3.24 -4.40; Ru -1.49 -0.36 5.30; Ru -2.98 -4.27 1.85; Ru -0.05 -4.91 -2.65; Ru -1.12 -1.27 -5.38; Ru -3.25 2.95 -3.72; Ru -2.17 1.12 -5.25; Ru 1.32 5.59 -0.79; Ru 2.88 1.12 -5.25; Ru -1.13 -4.72 3.71; Ru -4.01 -0.66 4.59; Ru -0.41 -2.79 5.48; Ru -4.74 -2.62 2.93; Ru -5.49 -1.12 -2.74; Ru 1.41 -0.99 -6.13; Ru 0.67 5.33 -3.47; Ru 3.56 -0.37 5.31; Ru -5.83 -0.22 2.71; Ru 6.13 1.04 -1.96; Ru -4.71 0.83 -4.53; Ru -1.83 3.38 5.48; Ru 1.77 1.28 6.34; Ru 3.94 -1.27 -5.38; Ru -4.36 -2.92 -4.41; Ru 5.02 1.74 4.45; Ru 1.06 2.77 -6.27; Ru -5.08 1.74 4.46; Ru 2.11 -2.48 6.19; Ru 6.79 -0.49 1.97; Ru 5.40 0.83 -4.53; Ru -0.39 0.65 -7.15; Ru 3.21 3.38 5.47; Ru -3.64 -0.99 -6.12; Ru 0.69 3.70 6.19; Ru -3.28 1.28 6.34; Ru 0.29 -0.83 7.21; Ru -2.94 -2.48 6.19; Ru -0.76 1.56 7.08; Ru -0.75 -5.05 -5.25; Ru 2.49 -3.41 -6.27; Ru -2.56 -3.41 -6.27; Ru -0.04 -3.09 -6.98; Ru 6.09 -0.66 4.59; Ru -1.47 3.07 -6.98; Ru -0.02 5.18 -6.12; Ru 2.13 0.95 -7.86; Ru -1.85 -4.89 6.33; Ru -2.22 -0.54 7.93; Ru -6.16 -1.27 -5.38; Ru -1.85 -1.45 -8.01; Ru 4.29 1.56 7.08; Ru -6.53 -0.37 5.31; Ru 3.58 3.08 -6.98; Ru 2.83 -0.54 7.93; Ru -2.91 0.95 -7.87; Ru 0.67 -4.61 7.09; Ru 4.66 0.66 -7.14; Ru -1.13 -2.95 8.05; Ru -4.75 -0.83 7.21; Ru 3.20 -1.45 -8.01; Ru 0.67 -1.16 -8.75; Ru -5.44 0.66 -7.15; Ru 2.49 3.22 8.05; Ru 5.34 -0.83 7.21; Ru -2.56 3.22 8.05; Ru 1.08 1.13 8.98; Ru 0.34 2.60 -8.84; Ru 1.37 -2.66 8.73; Ru -0.06 3.51 8.73; Ru 1.77 4.72 -8.01; Ru -1.49 -5.23 -7.86; Ru 1.77 -3.57 -8.84; Ru -1.10 0.50 -9.74; Ru 1.40 5.63 7.92; Ru -3.68 -2.66 8.73; Ru -4.37 -1.16 -8.74; Ru -0.40 -0.97 9.81; Ru -3.97 1.13 8.98; Ru -1.44 1.42 9.71; Ru -3.28 -3.57 -8.84; Ru -0.76 -3.27 -9.52; Ru -2.18 2.90 -9.52; Ru 2.87 2.90 -9.52; Ru 3.61 1.42 9.71; Ru 5.72 -1.16 -8.74; Ru 3.95 0.50 -9.74; Ru 1.42 0.76 -10.49; Ru 2.10 -0.74 10.47; Ru -0.02 -4.75 9.71; Ru 4.65 -0.97 9.81; Ru -2.94 -0.74 10.47; Ru 6.12 1.13 8.98; Ru 2.52 -1.62 -10.60; Ru -2.53 -1.62 -10.60; Ru 1.75 3.10 10.53; Ru -3.63 0.76 -10.49; Ru -1.87 -3.07 10.53; Ru -5.45 -0.97 9.81; Ru 3.17 -3.07 10.53; Ru -0.05 -1.31 -11.40; Ru -6.15 0.50 -9.74; Ru -0.39 2.45 -11.31; Ru 1.09 4.55 -10.60; Ru 0.72 -2.78 11.30; Ru 0.43 0.86 11.65; Ru 0.68 5.43 10.47; Ru -0.70 3.39 11.30; Ru 1.04 -3.72 -11.31; Ru 6.47 0.76 -10.49; Ru -4.33 -2.78 11.30; Ru 4.66 2.45 -11.31; Ru 5.00 -1.31 -11.40; Ru -5.10 -1.31 -11.40; Ru -4.62 0.86 11.65; Ru 2.19 2.70 -12.08; Ru -1.93 0.25 -12.42; Ru -1.43 -3.47 -12.08; Ru -2.86 2.70 -12.08; Ru 3.12 0.25 -12.42; Ru 5.48 0.86 11.65; Ru -6.98 0.25 -12.42"}, "run_times": ["relaxations with the learned potential PET-MAD, which propose the guest's sites, 3 runs (96 to 168 atoms): 149 to 237 s each on 16 vCPUs (AMD EPYC, Intel Xeon).", "r²SCAN relaxation, 4 runs (96 to 97 atoms): 79 to 535 s each on 8 vCPUs (AMD EPYC).", "r²SCAN single point, with a search for lower electronic states, in the DFT code, 2 runs (96 atoms): 659 to 1,020 s each on 8 vCPUs (AMD EPYC).", "PBEsol stresses of the perfect crystal, for its lattice, in the DFT code (2 atoms): 13 s on 16 vCPUs (AMD EPYC).", "PBEsol single point, with a search for lower electronic states, in the DFT code, 2 runs (96 atoms): 295 to 375 s each on 8 vCPUs (AMD EPYC).", "RPBE stresses of the perfect crystal, for its lattice, in the DFT code (2 atoms): 13 s on 16 vCPUs (AMD EPYC).", "RPBE single point, with a search for lower electronic states, in the DFT code, 2 runs (96 atoms): 255 to 399 s each on 8 vCPUs (AMD EPYC).", "r²SCAN relaxation, 9 runs (168 atoms): 267 to 729 s each on 16 vCPUs (AMD EPYC, Intel Xeon).", "r²SCAN single point, with a search for lower electronic states, in the DFT code, 8 runs (168 atoms): 1,336 to 5,344 s each on 16 vCPUs (AMD EPYC, Intel Xeon).", "PBEsol single point, with a search for lower electronic states, in the DFT code, 2 runs (168 atoms): 35 to 44 s each on one H100.", "PBEsol single point, with a search for lower electronic states, in the DFT code (168 atoms): 880 s on 16 vCPUs (AMD EPYC).", "RPBE single point, with a search for lower electronic states, in the DFT code, 2 runs (168 atoms): 35 to 65 s each on one H100.", "RPBE single point, with a search for lower electronic states, in the DFT code (168 atoms): 891 s on 16 vCPUs (AMD EPYC).", "r²SCAN relaxation, 2 runs (168 atoms): 35 to 38 s each on one H200.", "r²SCAN relaxation, 7 runs (168 to 169 atoms): 36 to 106 s each on one H100.", "r²SCAN single point, with a search for lower electronic states, in the DFT code, 2 runs (168 atoms): 192 to 239 s each on one H200.", "r²SCAN single point, with a search for lower electronic states, in the DFT code, 4 runs (168 to 169 atoms): 201 to 258 s each on one H100.", "PBEsol single point, with a search for lower electronic states, in the DFT code (168 atoms): 38 s on one H200.", "RPBE single point, with a search for lower electronic states, in the DFT code (168 atoms): 48 s on one H200."]}